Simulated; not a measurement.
{"formula": "Ra2CdO2Cl2", "space_group": "C2/m", "property": "Bader charges", "method": {"name": "r²SCAN+rVV10, with Bader's analysis of the density", "program": "our DFT code", "known_error": "In our tests on over 100 crystals, our DFT code's and VASP's mean charges of an element differed by 0.01 e in the median, and by about 0.3 e at most, in perchlorates, where our DFT code's match a calculation with all the electrons."}, "notes": ["A Bader charge is not an oxidation state: in a salt it's usually smaller, and in an alloy it also counts how the atoms share the space.", "Our own script averages the atoms' charges, and gives any maximum of the density on a bond between two like atoms of a non-metal or metalloid to those atoms.", "The values leave out spin–orbit coupling.", "The remaining notes are on the crystal's structure and ground state.", "Nearly all the compounds of Ra from which the hull is built are copies of like elements' compounds, so a missing competing phase is likelier than usual.", "The gap in r²SCAN+rVV10 is typically 20 to 30% too narrow, by our tests."], "structure": {"cell": {"a": 12.358, "b": 4.261, "c": 7.819, "beta": 120.85}, "sites": [["Ra", "4i", 0.1905, 0, 0.7403], ["Cd", "2a", 0, 0, 0], ["O", "4i", 0.1812, 0, 0.0716], ["Cl", "4i", 0.4394, 0, 0.6684]], "relaxed_in": "r²SCAN+rVV10", "starting_structure": "a guess, made by putting other elements into another crystal's structure, with its cell estimated from like compounds, by learned potentials and a fit to DFT's volumes"}, "values": {"mean_charges_e": {"Ra": 1.6, "Cd": 1.11, "O": -1.33, "Cl": -0.83}, "mean_basin_volumes_Å3": {"Ra": 29.9, "Cd": 19.3, "O": 16.5, "Cl": 32.3}}, "ground_state": {"method": "r²SCAN+rVV10", "program": "our DFT code", "energy_above_hull_meV_per_atom": 23, "magnetic_order": "none"}, "run_times": {"this_property": ["Our DFT code, r²SCAN+rVV10 single point with Bader charges (7 atoms, 225 k-points): 47 s on 4 vCPUs (Intel Xeon)."]}}